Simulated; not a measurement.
{"property": "local vibrational modes of a defect", "host": "monoclinic ZrO₂", "formula": "ZrO2", "defect": "Cl on a site of O paired with Sr on a site of Zr", "symbol": "Cl_O–Sr_Zr", "charge": "+4", "space_group_of_the_host": "P2_1/c", "series": ["Local modes of Cl on a site of O paired with another defect, in monoclinic ZrO₂", "Local modes of Cl_O–Sr_Zr in monoclinic ZrO₂, by charge", "Local modes of Cl_O–Sr_Zr(+4) across hosts"], "method": "Every value is calculated by DFT, and not measured, in the plane-wave PAW program VASP 6.6.1, and is in the meta-GGA r²SCAN unless it's under another method's name. The cell has 72 sites, on the lattice of r²SCAN in our DFT code, with one mean-value k-point, a cutoff of 500 eV and the PAW files Cl_GW, O_GW_new, Sr_sv_GW and Zr_sv_GW. Its charge has a uniform background, and its forces no correction for that. Each run began with a rough one in PBEsol, from neutral atoms, whose mismatch in charge can set off a BRMIX warning there. The form and spin that it starts from were the lowest at this charge in HSE06, in a search of many sites, shapes and spins in our DFT code, on an earlier build, in which this charge is stable for some Fermi levels. That leaves out states whose carrier spreads into the host's bands. Such a search misses a lower form in about 4% of cases. r²SCAN relaxed that start, and moved the light atom (Cl#1) by ±0.02 Å along three axes. The other force constants began as the perfect supercell's in r²SCAN, with guessed springs for new bonds. Those that a local mode needs were then calculated, by further moves along it, until at least 95% of it lay along calculated moves. That analysis is by our own code. To compare methods, the screened hybrid HSE06 and the GGAs PBEsol and RPBE were each set to relax the defect in that cell, and to move one light atom there along its stiffest axis. All keep that one lattice. Each method's own would change its values. There is no dispersion term, spin–orbit coupling, temperature or zero-point expansion of the lattice.", "lab_check": "For modes of heavier atoms, r²SCAN passed a check against 45 measured lines in semiconductors, with none in an oxide. It found no mode for one. Its harmonic values of the rest were 2.0% off on average and 9% at worst, and its changes between defects in one host were 8% off, with the right sign in 269 of the 270 that were over 3%. HSE06 was about 2% off, and PBEsol and RPBE 3 to 4% too low. Over both H and heavier atoms, 45 isotope shifts were 4.6% off. Most of the measured lines were read in abstracts, reviews and tables, and no mode in a gap of the host's bands was among them.", "known_error": "In 95 defects in oxides, nitrides and other crystals with wide gaps, a cell of about twice this size changed local modes by 0.5% on average and 2.6% at most, but for one that relaxed otherwise. A 2×2×2 k-mesh changed those of about 120 defects by 0.2% on average and 3% at most. Harder PAW files at 950 eV changed 115 defects' modes by 0.5% on average and 7% at most. Moving every atom changed three defects' by at most 0.2%. A mode near a band's edge can count as local in one cell and not in another, and one can be missed if it's weakly localised, above all in a gap, or if it lies mostly on a displaced neighbour. Under 1,000 cm⁻¹ HSE06's values, which come from its forces, are now and then rough. ", "definitions": "A local mode here lies outside the perfect crystal's phonon bands (over 1% above their top, or in a gap and 2.5% clear of them), and has at least 30% of its kinetic energy on the light atoms and their neighbours. The defect's other atoms may have modes of their own, which are given apart, and only where they were calculated and lie over 2% above the bands. The point group is that of the atoms within about 3 Å of the defect, to 0.05 Å. Modes that it makes degenerate are given as one, at their mean, since the cell's shape and its k-points can split them, and can lower the point group too. Wavenumbers are harmonic unless they're called anharmonic, and are for each element's commonest isotope. Whether a mode shows in infrared absorption or Raman scattering isn't calculated. A light atom's force constants and own wavenumbers are with every other atom held, along its three principal axes, and aren't lines of a spectrum. Its quartiles are those of the wavenumbers among which its kinetic energy along that axis is shared once all atoms move. Inside the host's bands these are rough, since they rest mostly on the perfect crystal's force constants, and are no sharp lines. A small v is a vacancy.", "notes": ["In the search this charge was not stable in r²SCAN, so it may not occur in equilibrium.", "PBEsol has no values, as by our test it relaxed to another structure, or put the unpaired electrons elsewhere."], "structure_in_r²SCAN": {"shape": "One Cl lies between the sites, with 3 O at 1.66 to 2.17 Å, 3 Zr at 2.55 to 3.19 Å and 1 Sr at 3.08 Å. One Sr lies 0.53 Å from a 7-fold site of Zr, with 7 O at 2.30 to 2.74 Å and 1 Cl at 3.08 Å. A 3-fold site of O is empty, 3.37 Å from the Cl and 1.77 Å from the Sr. Those two atoms are 3.08 Å apart.", "point_group": "C1", "atoms_Å": {"Cl#1": "0.000 0.000 0.000", "O#2": "-0.096 0.597 1.544", "O#3": "0.281 1.430 -0.829", "Zr#4": "-1.983 -0.512 1.512", "Zr#5": "1.898 -0.065 -1.728", "Sr#6": "1.082 2.628 1.176", "Zr#7": "-1.265 -2.648 -1.241", "O#8": "-5.069 -1.261 -1.930", "O#9": "-7.103 -1.319 -2.631"}, "largest_force_left_eV/Å": 0.006}, "electrons_in_r²SCAN": {"net_spin_μB": 1, "moments_in_the_atoms'_spheres_μB": {"O#8": 0.55, "O#9": 0.28}, "least_gap_within_one_spin_at_the_k_point_eV": 1.03, "energies_of_other_net_spins_above_it_unrelaxed_eV": {"3 μB": 3.69}}, "top_of_the_host's_phonon_bands_in_r²SCAN": "806 cm⁻¹, from the force constants of a perfect cell of 144 sites. Those lack the long-range field of the longest longitudinal optical waves, which may lie higher, or in a gap. Without that field a gap among the optical bands can also close, and a mode in it then isn't listed.", "local_modes": "In r²SCAN none was found about Cl#1, whose motion is shared among the host's own modes, or only weakly localised.", "light_atoms_in_r²SCAN": [{"atom": "Cl#1", "neighbours_Å": {"O#2": 1.658, "O#3": 1.677, "Zr#4": 2.546, "Zr#5": 2.567, "Sr#6": 3.076, "Zr#7": 3.186}, "principal_axes": [{"axis": "-0.71 0.10 0.70", "force_constant_eV/Å²": 29.8, "own_wavenumber_cm⁻¹": 482, "quartiles_cm⁻¹": [350, 510, 560]}, {"axis": "0.11 -0.96 0.25", "force_constant_eV/Å²": 20.4, "own_wavenumber_cm⁻¹": 398, "quartiles_cm⁻¹": [170, 340, 480]}, {"axis": "0.70 0.26 0.67", "force_constant_eV/Å²": 17.5, "own_wavenumber_cm⁻¹": 369, "quartiles_cm⁻¹": [200, 300, 400]}]}], "own_wavenumber_of_Cl#1_along_its_stiffest_axis": {"by_method_cm⁻¹": {"r²SCAN": 482, "HSE06": 510, "RPBE": 459}, "methods'_range_as_%_of_their_mean": 10.7}, "bonds_by_method_Å": {"mean from Cl#1 to O#2 and O#3": {"r²SCAN": 1.667, "HSE06": 1.613, "RPBE": 1.713}}, "host_crystal": {"primitive_cell_Å": ["5.1534 0.0000 -0.0098", "0.0000 5.2249 0.0000", "-0.8617 0.0000 5.2606"], "supercell_matrices": {"72 sites": [[-1, 1, 1], [-1, -1, 1], [1, 0, 2]]}}, "run_times": ["r²SCAN relaxation, force constants and local modes, in VASP, in the small cell (72 atoms): 4,586 s on 16 vCPUs (Intel Xeon).", "HSE06 relaxation and displacements, in VASP, in the small cell (72 atoms): 6,300 s on 32 vCPUs (Intel Xeon).", "PBEsol relaxation and displacements, in VASP, in the small cell (72 atoms): 1,653 s on 16 vCPUs (AMD EPYC).", "RPBE relaxation and displacements, in VASP, in the small cell (72 atoms): 1,028 s on 16 vCPUs (Intel Xeon).", "r²SCAN single point at another spin, in VASP, in the small cell (72 atoms): 212 s on 16 vCPUs (Intel Xeon)."]}